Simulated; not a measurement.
{"property": "wetting of a surface by a metal: the energies of its first pseudomorphic layers", "metal": "Hf", "substrate": "bare MgO(100)", "series": ["Whole layers on bare MgO(100), by the metal", "Whole layers of Hf, by the substrate"], "slab": "The slab was cut from the bulk crystal, with 3 planes, of which the lowest is held. Its back is bare and relaxed. Its cell has 6 atoms.", "method": "Plane-wave PAW DFT, with a dipole correction, a 16×16 k-mesh shifted off Γ and 0.15 eV of Gaussian smearing, from which the energies are extrapolated to none. r²SCAN+rVV10 (cutoff 570 eV) chose the structures. PBEsol (510 eV) and rev-vdW-DF2 (510 eV) relaxed those again wherever they give a value, with no wider search. All are on r²SCAN+rVV10's lattice. In the DFT code each final energy had a search for lower electronic states with collinear spins, which doesn't try every magnetic order. There is no spin–orbit, zero-point or thermal term, and no vibrations were calculated. The free atom is in each method's lowest state, which needn't be the real atom's.", "search": "Each layer has one atom in the face's smallest cell. It was relaxed from several symmetric places on each of the lowest stacks so far. Each method then relaxed the best again from a shifted start with no symmetry, while the other places may be saddles. The face's smallest cell allows nothing with a longer period, such as a slightly denser or looser layer, a dislocation, a ripple, or an alloy or antiferromagnetic order within a layer, any of which could lie lower. The clean face is unreconstructed too, which favours wetting where the real one reconstructs.", "definitions": "A layer's energy is the best stack's with it less the best without it, for each atom, over the unstrained bulk metal. If the first is negative, a whole layer is lower than large islands on this bare surface, so the metal wets it in equilibrium. If it's positive, this pseudomorphic layer alone doesn't wet.", "known_errors": "This method missed our own mark against measurements. In r²SCAN+rVV10 the first layer's sign gave the observed growth in 29 of 35 pairs, and wrongly said 'wets' in 1 and 'does not wet' in 5, while guessing that metals alone are wetted gets 29. Most of the latter misses are cobalt's. Real growth needn't be in equilibrium, and no nitride or carbide was among those pairs. On twelve of their own faces, metals' layers, which should be zero, were within 0.04 eV of it (about 1% of their cohesive energies). The smallest cell can hold a layer that isn't stable. ", "layers'_energies_over_the_bulk_metal_eV": {"layer 1": {"r²SCAN+rVV10": 1.55, "PBEsol": 1.51, "rev-vdW-DF2": 1.5}, "layer 2": {"r²SCAN+rVV10": -0.26, "PBEsol": -0.32, "rev-vdW-DF2": -0.29}, "layer 3": {"r²SCAN+rVV10": 0.17, "PBEsol": 0.1, "rev-vdW-DF2": 0.12}}, "agreement_on_the_sign": {"layer 1": "all 3 methods agree", "layer 2": "all 3 methods agree", "layer 3": "all 3 methods agree"}, "first_layer's_change_of_the_surface_energy_J_per_m2": {"r²SCAN+rVV10": 2.82, "PBEsol": 2.74, "rev-vdW-DF2": 2.72}, "first_layer's_binding_against_free_atoms_eV": {"r²SCAN+rVV10": 5.14, "PBEsol": 5.55, "rev-vdW-DF2": 4.98}, "free_atom's_unpaired_electrons": {"r²SCAN+rVV10": 2.0, "PBEsol": 2.0, "rev-vdW-DF2": 2.0}, "bulk_metal_cohesive_energy_eV": {"r²SCAN+rVV10": 6.69, "PBEsol": 7.06, "rev-vdW-DF2": 6.48}, "in_r²SCAN+rVV10": {"surface_cell_ang": [[2.966, 0.0], [0.0, 2.966]], "bulk_metal": "hcp, with a = 3.186 Å and c = 5.025 Å", "principal_strains_of_the_layers_percent": {"against fcc (100) at the same volume per atom": [-5.8, -5.8]}, "clean_slab": {"highest_filled_and_lowest_empty_level_on_the_mesh_from_the_vacuum_eV": [-5.48, -1.31]}, "with 1 layer": {"neighbours_beneath_from_the_first_layer_up": ["1 O at 2.27 Å, and straight above O at a depth of 2.27 Å"], "top_layer's_other_places_over_this_one_eV": {"2 O at 3.05 Å and 2 Mg at 3.07 Å": 1.04, "1 Mg at 4.13 Å and 4 O at 4.61 Å, and straight above Mg at a depth of 4.13 Å": 1.28}, "Hirshfeld_moments_from_the_first_layer_up_muB": [1.2], "top_layer's_d_band_centre_within_-10_to_8_eV_of_the_Fermi_level_eV": 1.35, "work_function_eV": 4.13, "atoms_ang": ["O 0.000 0.000 2.000", "Mg 1.483 1.483 2.040", "Mg 0.000 0.000 4.111", "O 1.483 1.483 4.131", "Mg 1.483 1.483 6.233", "O 0.000 0.000 6.216", "Hf 0.000 0.000 8.488"]}, "with 2 layers": {"neighbours_beneath_from_the_first_layer_up": ["1 O at 2.43 Å, and straight above O at a depth of 2.43 Å", "4 Hf at 3.01 Å, and straight above Mg at a depth of 4.57 Å"], "Hirshfeld_moments_from_the_first_layer_up_muB": [0.02, -0.55], "top_layer's_d_band_centre_within_-10_to_8_eV_of_the_Fermi_level_eV": 1.6, "work_function_eV": 4.21, "atoms_ang": ["O 0.000 0.000 2.000", "Mg 1.483 1.483 2.040", "Mg 0.000 0.000 4.115", "O 1.483 1.483 4.128", "Mg 1.483 1.483 6.229", "O 0.000 0.000 6.218", "Hf 0.000 0.000 8.644", "Hf 1.483 1.483 10.800"]}, "with 3 layers": {"neighbours_beneath_from_the_first_layer_up": ["1 O at 2.38 Å, and straight above O at a depth of 2.38 Å", "4 Hf at 3.13 Å, and straight above Mg at a depth of 4.69 Å", "4 Hf at 3.04 Å, and straight above Hf at a depth of 4.53 Å"], "Hirshfeld_moments_from_the_first_layer_up_muB": [-0.03, 0.02, -0.49], "top_layer's_d_band_centre_within_-10_to_8_eV_of_the_Fermi_level_eV": 1.72, "work_function_eV": 4.28, "atoms_ang": ["O 0.000 0.000 2.000", "Mg 1.483 1.483 2.040", "Mg 0.000 0.000 4.116", "O 1.483 1.483 4.125", "Mg 1.483 1.483 6.230", "O 0.000 0.000 6.215", "Hf 0.000 0.000 8.596", "Hf 1.483 1.483 10.924", "Hf 2.966 2.966 13.121"]}}, "run_times": ["r²SCAN+rVV10 relaxation of a clean slab (6 atoms): 30 s on 16 vCPUs (AMD EPYC).", "r²SCAN+rVV10 relaxation of whole layers, with the search for lower states, in the DFT code, 9 runs (7 to 9 atoms): 113 to 322 s each on 8 vCPUs (AMD EPYC, Intel Xeon).", "r²SCAN+rVV10 relaxation of whole layers from a shifted start, with no symmetry, in the DFT code, 7 runs (7 to 9 atoms): 108 to 350 s each on 8 vCPUs (AMD EPYC).", "PBEsol relaxation of a clean slab (6 atoms): 5 s on 16 vCPUs (AMD EPYC).", "PBEsol relaxation of whole layers, with the search for lower states, in the DFT code, 3 runs (7 to 9 atoms): 48 to 78 s each on 8 vCPUs (AMD EPYC).", "PBEsol relaxation of whole layers from a shifted start, with no symmetry, in the DFT code, 3 runs (7 to 9 atoms): 44 to 100 s each on 8 vCPUs (AMD EPYC).", "rev-vdW-DF2 relaxation of a clean slab (6 atoms): 7 s on 16 vCPUs (AMD EPYC).", "rev-vdW-DF2 relaxation of whole layers, with the search for lower states, in the DFT code, 3 runs (7 to 9 atoms): 52 to 113 s each on 8 vCPUs (AMD EPYC).", "rev-vdW-DF2 relaxation of whole layers from a shifted start, with no symmetry, in the DFT code, 3 runs (7 to 9 atoms): 53 to 142 s each on 8 vCPUs (AMD EPYC).", "r²SCAN+rVV10 single point of a clean slab, with the search for lower states, in the DFT code (6 atoms): 23 s on 16 vCPUs (AMD EPYC).", "r²SCAN+rVV10 states of a free atom in the DFT code (1 atoms): 61 s on 8 vCPUs (AMD EPYC).", "r²SCAN+rVV10 relaxation of a bulk metal in the DFT code (2 atoms): 36 s on 8 vCPUs (AMD EPYC).", "PBEsol single point of a clean slab, with the search for lower states, in the DFT code (6 atoms): 16 s on 16 vCPUs (AMD EPYC).", "PBEsol states of a free atom in the DFT code (1 atoms): 37 s on 8 vCPUs (AMD EPYC).", "PBEsol relaxation of a bulk metal in the DFT code (2 atoms): 17 s on 8 vCPUs (AMD EPYC).", "rev-vdW-DF2 single point of a clean slab, with the search for lower states, in the DFT code (6 atoms): 17 s on 16 vCPUs (AMD EPYC).", "rev-vdW-DF2 states of a free atom in the DFT code (1 atoms): 42 s on 8 vCPUs (AMD EPYC).", "rev-vdW-DF2 relaxation of a bulk metal in the DFT code (2 atoms): 24 s on 8 vCPUs (AMD EPYC)."]}